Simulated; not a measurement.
{"material": "Pm-3m NbIr₃(100) on I4/mcm SrS₂(001)", "family": "metals on semiconductors and insulators", "design": {"substrate": "SrS2", "film": "NbIr3", "fit": 1}, "method": "One abrupt interface between two stoichiometric slabs in vacuum, at 0 K, with the film strained to the substrate. Indices are on the axes of each space group's standard setting. Each crystal was relaxed beforehand in r²SCAN+rVV10 in VASP. The learned potential PET-MAD ranked its faces and endings, and with D3 chose the arrangement, and but for magnetic metals and some other magnets set the film's thinning and inner displacements and each slab's far face, which DFT holds as they are. r²SCAN+rVV10 in our DFT code (PAW, 480 eV, dipole correction) relaxed up to 6 Å on each side of the interface, and the same atoms of each slab alone, for up to three pairs of endings. The values are those of the pair with the highest work of separation less the cost of its two cuts, which is the potential's less what the bare slabs gain in DFT. Band edges are those of the unstrained bulk crystals in HSE06, plus any spin–orbit shift from r²SCAN in VASP, lined up by the atoms' potentials in each slab's middle, and followed to the interface along any field there.", "check_against_measurements": {"summary": "The barriers were compared with published measurements on 249 pairs, whatever face was measured and with a pair's two barriers related by its measured gap, and were 0.45 eV off for electrons and 0.53 for holes (root mean square), with the largest misses on wide gaps. Their differences between two substrates under one metal beat predicting none, though for electrons only narrowly without the gaps of over 5 eV, but those between two metals on one substrate didn't: they were 0.44 eV off against 0.38, though 70% of those measured at 0.2 eV or more had the right sign. The works were compared with those of 62 pairs, mostly from liquid drops on ceramics or glass and then raised by 28% (the median by which the solid metals' calculated surface energies exceed their liquids' measured surface tensions), and were 0.76 J/m² too high on average, most of all on nitrides, SiC and diamond, and their differences were worse than predicting none (1.04 against 0.54 J/m²). The dipole is unchecked. Where two metals' barriers were calculated to differ by 0.65 eV or more, the measured difference was typically a third of that, so a ranking of metals is the calculation's, and may not hold in real contacts. The 25 electron barriers that were calculated at 0.6 eV or less, with 1.5 eV or more for holes, were 0.5 eV too low on average. About a fifth of the library was added after this comparison: most of its magnets, ordered alloys and semimetals, every crystal of over 24 atoms, and those with Pr, Nd or a noble gas. Eleven electron barriers with those metals, seven of them Cr's, were then 0.77 eV off, or 0.43 without Cr on BN, which was 2.2 eV too low. Three more were stopped unfinished.", "properties": {"electron barrier": {"bar": "missed, with an error in a change of substrate of 0.63 eV, against a bar of 0.40 and 1.31 for predicting no change", "least_change_taken_as_resolved": "0.65 eV"}, "hole barrier": {"bar": "missed, with an error in a change of substrate of 0.80 eV, against a bar of 0.40 and 1.71 for predicting no change", "least_change_taken_as_resolved": "0.8 eV"}}, "failed": {"a barrier's change between two metals on one substrate": "an error of 0.44 eV, against a bar of 0.40 and 0.38 for predicting no change", "work of separation": "an error in a change of 1.04 J/m², against a bar of 0.45 and 0.54 for predicting no change"}}, "known_limit": "Against measurements of liquid metals on crystals with a gap, this method's works of separation did worse than predicting no change. They are those of ideal, clean faces, and can be many times the measured ones, above all on diamond, SiC and nitrides. Our DFT code often warns that a k-mesh, which is shifted off Γ, lacks the crystal's symmetry. For 107 bulk crystals with that warning, the HSE06 gaps were within 0.1 eV of VASP's. Its effect on the slabs is untested.", "warnings": ["Nothing tests how far the two crystals would react in time, or whether this interface could be grown. Other faces, endings or oxygen contents can give very different values."], "caution": "Some of these results are doubtful; see the notes after them.", "substrate": {"formula": "SrS2", "space_group": "I4/mcm", "lattice_lengths_A": [6.103, 6.103, 7.635], "face": "(001)", "cells_in_the_ending": 1, "outer_planes_before_relaxing": "S₂, Sr₂ at 1.9 Å (the cut goes through a plane of S₄, and leaves it partly filled, with S₂)", "on_the_relaxed_bare_face": "each element's outermost atom lies at a depth of 0.0 Å for S and 1.6 Å for Sr", "hse06_gap_eV": 2.38, "r2scan_rvv10_gap_without_spin_orbit_coupling_eV": 1.68, "spin_orbit_coupling_included": true, "bare_ionisation_energy_eV": 6.42, "bare_electron_affinity_eV": 4.04}, "film": {"formula": "NbIr3", "space_group": "Pm-3m", "lattice_lengths_A": [3.888, 3.888, 3.888], "face": "(100)", "cells_in_the_ending": 1, "outer_planes_before_relaxing": "Ir₂, NbIr at 1.9 Å", "on_the_relaxed_bare_face": "each element's outermost atom lies at a depth of 0.0 Å for Ir and 1.7 Å for Nb", "note": "The lattice lengths are the unstrained crystal's, and the bare levels the strained film's.", "bare_work_function_eV": 5.03}, "fit": "5 cells of NbIr₃(100) on 2 of SrS₂(001), with [02-1] along [1-10], in 74.5 Å² and 120 atoms; the film is strained by −0.7% and −0.7% in the plane and +0.7% along its normal", "values": {"electron_barrier_eV": 0.88, "hole_barrier_eV": 1.5, "work_of_separation_J_per_m2": 3.51, "shortest_distance_across_A": 2.33, "interface_dipole_eV": 0.11}, "standard_errors": {"work_of_separation_J_per_m2": 0.1, "electron_barrier_eV": 0.24, "hole_barrier_eV": 0.24, "interface_dipole_eV": 0.22, "shortest_distance_across_A": 0.01}, "definitions": {"electron_barrier_eV": "The substrate's conduction edge less the Fermi level.", "hole_barrier_eV": "The Fermi level less the substrate's valence edge.", "work_of_separation_J_per_m2": "The energy to part the interface into two relaxed slabs, with the film still strained.", "shortest_distance_across_A": "The shortest distance between an atom of the substrate and one of the film.", "interface_dipole_eV": "How far joining raises the film's levels against the substrate's, from where a common vacuum level puts them.", "standard_errors": "Rough allowances for tied endings, a field in a slab, charge in r²SCAN's bands or a semimetal's gap on the k-mesh. They aren't statistical, and leave out the method's own error."}, "search": ["the learned potential PET-MAD, with D3's dispersion, relaxed 32 placings of 2 pairs of endings, and has a work of separation of 3.31 J/m² for this one", "SrS₂ ends, before relaxing and in one cell of its face, in S₂, Sr₂ at 1.9 Å (the cut goes through a plane of S₄, and leaves it partly filled, with S₂)", "NbIr₃ ends, before relaxing and in one cell of its face, in Ir₂, NbIr at 1.9 Å"], "other_endings": ["in the same DFT with NbIr₃ ending in NbIr, Ir₂ at 1.9 Å, which ranks 0.16 J/m² behind: electron barrier 1.36 eV, hole barrier 1.02 eV, dipole −0.33 eV and work of separation 3.31 J/m², with a bare work function of 5.07 eV for NbIr₃ and Ir–S nearest across (its joined cell's furthest atom, of S, moved 3.45 Å; less sure, for a rearranged joined cell and the start of a reaction or of mixing)", "another pair of endings ties with the first, in this ranking or in the potential's alone, so its values could have come first"], "bonding": "shortest distance across 2.33 Å (Ir–S, the film's atom first); contacts within 1.17 times their covalent radii and 0.7 Å of both atoms' shortest: Ir–S 21.5 per nm² at 2.33–2.47 Å", "structure": {"cell_A": [[6.103, 6.103, 0.0], [-6.103, 6.103, 0.0], [0.0, 0.0, 43.2]], "symbols": "S S Sr Sr S S S S Sr Sr S S S S Sr Sr S S S S Sr Sr S S S S Sr Sr S S S S Sr Sr S S S S Sr Sr S S S S Sr Sr S S S S Sr Sr S S S S Sr Sr S S Nb Ir Ir Ir Nb Ir Ir Ir Nb Ir Ir Ir Nb Ir Ir Ir Nb Ir Ir Ir Nb Ir Ir Ir Nb Ir Ir Ir Nb Ir Ir Ir Nb Ir Ir Ir Nb Ir Ir Ir Nb Ir Ir Ir Nb Ir Ir Ir Nb Ir Ir Ir Nb Ir Ir Ir Nb Ir Ir Ir", "substrate_atoms": 60, "positions_from_the_learned_potential_A": [[-3.79, 6.85, 6.72], [3.79, 5.36, 6.72], [0.0, 6.1, 8.34], [-3.05, 9.16, 8.34], [-0.74, 9.9, 10.2], [0.74, 2.31, 10.19], [2.3, 5.36, 10.3], [-2.3, 6.85, 10.3], [-3.05, 9.15, 12.16], [0.0, 0.0, 12.16], [-3.79, 6.85, 14.07], [3.79, 5.36, 14.07], [-0.74, 8.41, 14.07], [0.74, 3.79, 14.07], [0.0, 0.0, 15.98], [-3.05, 9.15, 15.98], [-0.74, 9.9, 17.89], [0.74, 2.31, 17.89], [2.31, 5.36, 17.89], [-2.31, 6.85, 17.89], [-3.05, 9.15, 19.8], [0.0, 0.0, 19.8], [-3.83, 6.8, 21.6], [3.82, 5.37, 21.77], [-0.72, 8.4, 21.85], [0.7, 3.83, 21.63], [0.03, 0.05, 23.77], [2.82, 2.94, 23.55], [-0.17, 3.09, 24.87], [-3.09, 6.38, 24.84], [2.32, 6.85, 6.72], [-2.32, 5.36, 6.72], [0.0, 12.2, 8.34], [-3.05, 3.05, 8.34], [-0.74, 3.8, 10.2], [0.74, 8.41, 10.19], [-3.8, 5.36, 10.3], [3.8, 6.85, 10.3], [3.05, 9.15, 12.16], [0.0, 6.1, 12.16], [2.31, 6.85, 14.07], [-2.31, 5.36, 14.07], [-0.74, 2.31, 14.07], [0.74, 9.9, 14.07], [0.0, 6.1, 15.98], [-3.05, 3.05, 15.98], [-0.74, 3.79, 17.89], [0.74, 8.41, 17.89], [-3.79, 5.36, 17.89], [3.79, 6.85, 17.89], [-3.05, 3.05, 19.8], [0.0, 6.1, 19.8], [2.29, 6.82, 21.87], [-2.26, 5.4, 21.64], [-0.71, 2.26, 21.62], [0.73, 9.93, 21.76], [-0.09, 6.08, 23.87], [-2.86, 3.13, 23.55], [1.07, 9.75, 25.4], [3.53, 5.08, 25.38], [-0.08, 0.11, 36.48], [1.14, 9.87, 36.45], [-4.36, 5.6, 34.57], [-0.69, 10.48, 34.57], [-0.08, 0.11, 32.55], [1.14, 9.87, 32.6], [-4.36, 5.59, 30.65], [-0.69, 10.49, 30.65], [-0.07, 0.13, 28.6], [1.12, 9.89, 28.67], [-4.34, 5.58, 26.72], [-0.71, 10.49, 26.77], [-2.52, 4.99, 36.48], [-1.3, 2.54, 36.45], [-0.69, 4.38, 34.57], [-3.14, 3.16, 34.57], [-2.52, 4.99, 32.55], [-1.31, 2.55, 32.6], [-0.7, 4.38, 30.67], [-3.13, 3.16, 30.65], [-2.53, 4.97, 28.62], [-1.28, 2.55, 28.67], [-0.66, 4.39, 26.8], [2.98, 9.21, 26.83], [-1.3, 8.65, 36.48], [-0.08, 6.21, 36.45], [0.53, 8.04, 34.57], [-1.91, 6.82, 34.57], [-1.3, 8.65, 32.55], [-0.08, 6.21, 32.6], [0.52, 8.04, 30.66], [-1.92, 6.82, 30.67], [-1.31, 8.64, 28.64], [-0.12, 6.19, 28.7], [0.5, 7.98, 26.81], [-1.89, 6.8, 26.8], [2.36, 7.43, 36.48], [3.58, 4.98, 36.45], [4.19, 6.82, 34.57], [1.75, 5.6, 34.57], [2.36, 7.43, 32.55], [3.58, 4.99, 32.6], [4.19, 6.82, 30.65], [1.74, 5.6, 30.67], [2.33, 7.43, 28.66], [3.58, 5.01, 28.68], [4.17, 6.86, 26.81], [1.7, 5.63, 26.82], [1.14, 3.77, 36.48], [-3.74, 7.43, 36.45], [2.97, 3.16, 34.57], [0.53, 1.93, 34.57], [1.14, 3.77, 32.55], [-3.75, 7.43, 32.6], [2.97, 3.16, 30.65], [0.53, 1.93, 30.65], [1.14, 3.79, 28.65], [-3.75, 7.42, 28.66], [2.96, 3.16, 26.84], [0.57, 1.97, 26.8]], "relaxed_positions_A": [[-3.79, 6.85, 6.72], [3.79, 5.36, 6.72], [0.0, 6.1, 8.34], [-3.05, 9.16, 8.34], [-0.74, 9.9, 10.2], [0.74, 2.31, 10.19], [2.3, 5.36, 10.3], [-2.3, 6.85, 10.3], [-3.05, 9.15, 12.16], [0.0, 0.0, 12.16], [-3.79, 6.85, 14.07], [3.79, 5.36, 14.07], [-0.74, 8.41, 14.07], [0.74, 3.79, 14.07], [0.0, 0.0, 15.98], [-3.05, 9.15, 15.98], [-0.74, 9.9, 17.89], [0.74, 2.31, 17.89], [2.31, 5.36, 17.89], [-2.31, 6.85, 17.89], [-3.05, 9.15, 19.8], [0.0, 0.0, 19.8], [-3.87, 6.81, 21.68], [3.87, 5.42, 21.67], [-0.66, 8.35, 21.77], [0.66, 3.87, 21.78], [-0.01, 0.04, 23.88], [3.07, 3.07, 23.39], [-1.15, 2.57, 25.37], [-3.61, 7.28, 25.38], [2.32, 6.85, 6.72], [-2.32, 5.36, 6.72], [0.0, 12.2, 8.34], [-3.05, 3.05, 8.34], [-0.74, 3.8, 10.2], [0.74, 8.41, 10.19], [-3.8, 5.36, 10.3], [3.8, 6.85, 10.3], [3.05, 9.15, 12.16], [0.0, 6.1, 12.16], [2.31, 6.85, 14.07], [-2.31, 5.36, 14.07], [-0.74, 2.31, 14.07], [0.74, 9.9, 14.07], [0.0, 6.1, 15.98], [-3.05, 3.05, 15.98], [-0.74, 3.79, 17.89], [0.74, 8.41, 17.89], [-3.79, 5.36, 17.89], [3.79, 6.85, 17.89], [-3.05, 3.05, 19.8], [0.0, 6.1, 19.8], [2.24, 6.77, 21.77], [-2.25, 5.45, 21.78], [-0.7, 2.25, 21.67], [0.69, 9.98, 21.67], [-0.01, 6.11, 24.02], [-3.08, 3.06, 23.39], [1.1, 9.73, 25.37], [3.55, 5.03, 25.37], [-0.02, 0.05, 36.49], [1.2, 9.81, 36.46], [-4.3, 5.54, 34.58], [-0.64, 10.42, 34.58], [-0.03, 0.05, 32.56], [1.19, 9.82, 32.61], [-4.3, 5.54, 30.66], [-0.64, 10.42, 30.66], [-0.03, 0.05, 28.64], [1.2, 9.82, 28.7], [-4.31, 5.53, 26.79], [-0.65, 10.43, 26.78], [-2.47, 4.93, 36.49], [-1.24, 2.49, 36.46], [-0.64, 4.32, 34.58], [-3.08, 3.1, 34.58], [-2.47, 4.93, 32.56], [-1.25, 2.49, 32.61], [-0.64, 4.32, 30.66], [-3.08, 3.1, 30.66], [-2.45, 4.94, 28.62], [-1.25, 2.48, 28.7], [-0.62, 4.34, 26.79], [3.03, 9.21, 26.78], [-1.24, 8.6, 36.49], [-0.02, 6.15, 36.46], [0.58, 7.98, 34.58], [-1.86, 6.76, 34.58], [-1.25, 8.6, 32.56], [-0.03, 6.15, 32.61], [0.58, 7.99, 30.67], [-1.86, 6.76, 30.66], [-1.25, 8.57, 28.62], [-0.03, 6.15, 28.7], [0.56, 7.96, 26.79], [-1.83, 6.74, 26.79], [2.42, 7.38, 36.49], [3.64, 4.93, 36.46], [4.25, 6.76, 34.58], [1.81, 5.54, 34.58], [2.42, 7.38, 32.56], [3.64, 4.93, 32.61], [4.24, 6.77, 30.66], [1.8, 5.54, 30.66], [2.39, 7.37, 28.62], [3.65, 4.93, 28.7], [4.25, 6.78, 26.78], [1.78, 5.56, 26.79], [1.2, 3.71, 36.49], [-3.68, 7.37, 36.46], [3.03, 3.1, 34.58], [0.58, 1.88, 34.58], [1.2, 3.71, 32.56], [-3.69, 7.37, 32.61], [3.03, 3.1, 30.66], [0.59, 1.88, 30.66], [1.2, 3.73, 28.62], [-3.7, 7.38, 28.7], [3.03, 3.1, 26.78], [0.6, 1.87, 26.78]], "largest_force_eV_per_A": 0.027}, "notes_on_the_results": {"warnings": ["SrS₂'s bare levels, and so the dipole, are those of its partly filled plane, and may be far from a real surface's. So may the line-up, where the crystals hardly bond.", "The joined cell has rearranged, moving an atom of S in SrS₂ by 4.4 Å, and another search could end elsewhere.", "The crystals have begun to react or mix, and the values include that. These atoms have lost at least half of their shortest bonds to their own crystal, and are bonded to the other: 4 S of SrS₂ (from S to Ir)."]}, "run_times": ["structure search with the learned potential PET-MAD and D3 (120 atoms): 343 s on 16 vCPUs (AMD EPYC).", "r²SCAN+rVV10 potentials and edges of a bulk crystal in our DFT code (6 atoms): 5 s on 16 vCPUs (AMD EPYC).", "HSE06 band edges of a bulk crystal in our DFT code (6 atoms): 10 s on 16 vCPUs (AMD EPYC).", "r²SCAN+rVV10 relaxation of a slab in our DFT code, 5 runs (60 to 120 atoms): 52 to 523 s each on 16 vCPUs (AMD EPYC).", "r²SCAN+rVV10 single point of a slab in our DFT code, 5 runs (60 to 120 atoms): 78 to 396 s each on 16 vCPUs (AMD EPYC)."]}